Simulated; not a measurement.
{"material": "amorphous Al₅₇Si₂₆Y₁₇ oxide", "family": "silicate, aluminate and oxynitride glasses", "design": {"Al": 57, "Mg": 0, "Sr": 0, "La": 0, "Y": 17, "Sc": 0, "Ta": 0, "Ti": 0, "nitrogen": 0}, "nominal_atomic_percent": {"Al": 21.67, "Si": 9.89, "Y": 6.46, "O": 61.98}, "method": "One small cell of this glass, which a learned potential quenched from the melt. r²SCAN in the DFT code relaxed the atoms without spin, in a cell whose volume the potential had set, and HSE06 was run on the result. A gap lies between a cell's highest filled and lowest empty levels at Γ, so tail and defect states count. The formation energy is from the elements' crystals and O₂ and N₂ molecules, with no correction. The quench is many orders of magnitude faster than any real melt's, and the glass has no hydrogen or pores, so a deposited film may be denser or lighter. This composition may crystallise or unmix when it is really melted.", "check_against_measurements": "None of these values has been checked against measurements.", "atoms_in_the_cell": {"Al": 17, "O": 49, "Si": 8, "Y": 5}, "shows_crystalline_order": false, "formation_energy_ev_per_atom": -3.195, "r2scan_gap_ev": 4.626, "hse06_gap_ev": 5.726, "relaxation": {"converged": true, "steps": 6, "energy_change_ev": -0.079, "largest_force_left_ev_per_angstrom": 0.044}, "structure_from_the_learned_potential": {"cubic_cell_side_angstrom": 10.028, "positions_angstrom": {"Al": [[3.21, 7.851, 8.103], [2.633, 2.668, 7.858], [6.968, 1.686, 2.912], [6.344, 6.453, 8.77], [3.417, 2.509, 5.11], [3.892, 0.392, 2.899], [4.518, 3.811, 9.863], [5.527, 8.649, 6.792], [0.08, 8.641, 5.644], [6.66, 1.341, 8.597], [2.814, 5.227, 5.569], [3.145, 4.291, 2.417], [2.156, 0.331, 9.872], [0.163, 5.476, 1.251], [2.129, 5.557, 8.877], [4.724, 1.275, 0.542], [6.944, 8.752, 0.608]], "O": [[7.325, 5.764, 3.618], [4.062, 5.852, 2.153], [3.333, 4.044, 4.131], [5.111, 7.623, 8.196], [6.276, 0.205, 7.033], [7.255, 5.46, 7.714], [0.707, 2.593, 7.679], [7.136, 2.405, 7.109], [3.184, 3.752, 6.52], [0.657, 1.148, 0.495], [3.29, 0.231, 1.224], [9.9, 7.184, 1.734], [2.766, 1.463, 3.695], [1.12, 5.222, 5.033], [8.48, 1.498, 1.901], [2.975, 4.057, 9.028], [0.069, 9.612, 2.831], [6.072, 0.131, 9.851], [0.519, 2.52, 5.014], [1.909, 8.893, 8.896], [5.348, 7.804, 1.151], [7.349, 1.223, 4.581], [8.302, 1.861, 9.288], [1.484, 4.504, 1.861], [5.307, 5.446, 9.887], [3.752, 8.758, 6.527], [3.111, 6.789, 9.817], [9.435, 7.681, 6.975], [7.511, 7.449, 9.551], [9.112, 7.855, 4.368], [5.581, 2.522, 9.42], [1.662, 8.407, 5.037], [8.954, 4.373, 6.05], [3.716, 6.649, 4.901], [3.217, 1.452, 9.045], [6.294, 7.744, 5.531], [8.54, 4.821, 1.254], [0.46, 5.657, 9.46], [5.017, 1.91, 5.406], [6.757, 3.392, 2.708], [2.451, 1.433, 6.37], [8.683, 9.504, 0.123], [5.471, 0.955, 2.287], [3.994, 3.141, 1.35], [9.994, 0.271, 6.222], [7.575, 8.479, 2.32], [2.486, 6.362, 7.355], [4.065, 8.936, 3.849], [9.27, 3.936, 3.48]], "Si": [[9.181, 8.28, 2.766], [6.471, 1.502, 5.902], [0.833, 1.589, 6.37], [7.888, 4.51, 2.718], [4.404, 6.561, 0.754], [9.03, 1.011, 0.442], [0.007, 4.103, 4.908], [3.207, 8.192, 5.061]], "Y": [[8.637, 3.776, 8.123], [5.67, 7.252, 3.439], [0.676, 1.565, 2.858], [9.695, 7.821, 9.096], [8.022, 6.415, 5.788]]}}, "structure_relaxed_by_dft": {"cubic_cell_side_angstrom": 10.028, "positions_angstrom": {"Al": [[3.199, 7.857, 8.105], [2.634, 2.682, 7.856], [6.967, 1.69, 2.908], [6.35, 6.45, 8.772], [3.408, 2.497, 5.102], [3.882, 0.391, 2.909], [4.529, 3.818, 9.857], [5.518, 8.635, 6.776], [0.064, 8.654, 5.66], [6.64, 1.319, 8.579], [2.823, 5.205, 5.536], [3.168, 4.286, 2.411], [2.157, 0.342, 9.872], [0.186, 5.499, 1.275], [2.142, 5.573, 8.908], [4.708, 1.298, 0.55], [6.945, 8.754, 0.611]], "O": [[7.352, 5.765, 3.615], [4.098, 5.845, 2.16], [3.344, 4.037, 4.124], [5.111, 7.617, 8.189], [6.278, 0.191, 7.025], [7.268, 5.461, 7.719], [0.704, 2.606, 7.668], [7.081, 2.41, 7.082], [3.204, 3.741, 6.509], [0.638, 1.158, 0.476], [3.287, 0.239, 1.225], [9.892, 7.201, 1.752], [2.746, 1.476, 3.673], [1.117, 5.189, 5.064], [8.467, 1.513, 1.868], [2.983, 4.07, 9.027], [0.07, 9.633, 2.834], [6.051, 0.13, 9.846], [0.535, 2.492, 5.019], [1.89, 8.906, 8.898], [5.357, 7.813, 1.163], [7.371, 1.214, 4.572], [8.287, 1.83, 9.25], [1.521, 4.529, 1.847], [5.309, 5.461, 9.891], [3.747, 8.762, 6.529], [3.114, 6.814, 9.845], [9.428, 7.672, 6.981], [7.508, 7.445, 9.562], [9.108, 7.876, 4.373], [5.581, 2.524, 9.4], [1.647, 8.439, 5.037], [8.936, 4.349, 6.042], [3.693, 6.655, 4.908], [3.217, 1.463, 9.048], [6.304, 7.728, 5.531], [8.569, 4.823, 1.275], [0.476, 5.696, 9.486], [5.008, 1.847, 5.342], [6.769, 3.399, 2.728], [2.459, 1.425, 6.385], [8.674, 9.497, 0.133], [5.462, 0.962, 2.291], [4.011, 3.125, 1.336], [9.984, 0.269, 6.289], [7.574, 8.489, 2.328], [2.47, 6.378, 7.386], [4.066, 8.936, 3.866], [9.296, 3.92, 3.489]], "Si": [[9.181, 8.296, 2.775], [6.458, 1.476, 5.874], [0.847, 1.572, 6.381], [7.914, 4.5, 2.728], [4.408, 6.578, 0.765], [9.019, 1.008, 0.421], [0.017, 4.065, 4.923], [3.189, 8.201, 5.066]], "Y": [[8.592, 3.74, 8.069], [5.684, 7.239, 3.437], [0.66, 1.591, 2.837], [9.698, 7.822, 9.11], [8.044, 6.407, 5.781]]}}, "run_times": ["a learned potential's quench at 7 K/ps in LAMMPS, 4 melts to a run, 4 runs (397 to 400 atoms): 4,250 to 4,301 s each on 4 vCPUs (AMD EPYC).", "a learned potential's quench of 6 small cells in LAMMPS (79 atoms): 260 s on 4 vCPUs (AMD EPYC).", "r²SCAN relaxation, 6 runs (79 to 81 atoms): 23 to 72 s each on 16 vCPUs (AMD EPYC, Intel Xeon).", "r²SCAN single point, 6 runs (79 to 81 atoms): 7 to 19 s each on 16 vCPUs (AMD EPYC, Intel Xeon).", "HSE06 single point, 6 runs (79 to 81 atoms): 12 to 44 s each on 16 vCPUs (AMD EPYC, Intel Xeon)."]}